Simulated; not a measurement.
{"property": "how strain changes a point defect's energies", "host": "polar Hf0.5Zr0.5O2 with its cations ordered", "formula": "HfZrO4", "defect": "N on a site of O paired with N on a site of O", "symbol": "N_O–N_O", "method": "Plane-wave PAW DFT, in a supercell of 144 sites with one k-point away from Γ, Gaussian smearing of 0.01 eV and no symmetry, at 0 K and without vibrations, dispersion or spin–orbit coupling. Each charge starts from its own lowest site, structure and spin, which a search of many sites, rebonded shapes and random moves had found in r²SCAN and HSE06, without strain and with an older build. HSE06 relaxed the atoms to 0.005 eV/Å without strain, and to 0.01 at each strain of the series. DD-r²SCAN and r²SCAN each moved the atoms again, without strain. Each method has its own lattice and elastic constants, and its cutoff's middle is 510 eV in HSE06, 570 eV in DD-r²SCAN and 570 eV in r²SCAN. DD-r²SCAN is a dielectric-dependent global hybrid on r²SCAN, whose 20.5% of exact exchange is the inverse of r²SCAN's optical permittivity. Each relaxed cell was searched for lower electronic states, with an open shell's net spin held. A strained one starts from the unstrained structure and magnetic order, so another form may come lower under strain. Dipoles come from the stress less the perfect supercell's, averaged over the defect's own symmetry. Charged formation energies have Kumagai and Oba's correction, with r²SCAN's static permittivity and its slope in the strain. Their dipoles take the band edge's own slope, in place of the program's estimated offset.", "known_error": "Against measurements, and as a share of their mean size, HSE06 missed the volumes of 12 dopants in Si, Ge, GaAs and diamond by 20% on average, the pressure shifts of 16 levels in Si, Ge, GaAs and InP by 19%, and the traceless dipoles of 6 defects in Si and diamond by 26%, with every clear sign right. Most of those levels' shifts are largely the band's own. No other host was checked, and so no oxide or nitride.", "definitions": "Strain and stress are positive in tension. The conventional cell's a lies along x and its b in the plane of x and y, and tensors are listed as xx, yy, zz, yz, xz and xy. The elastic dipole is minus the formation energy's slope in the strain, with the atoms' chemical potentials fixed. The relaxation volume is that energy's slope in the pressure, where 1 Å³ is 6.24 meV/GPa. It's the crystal's change of volume at a fixed number of sites. An atom's listed neighbours are only its nearest, and may leave out bonds that are over about a tenth longer. A charged defect's values depend on where its electrons go, and have the Fermi level tied to the valence band's top unless they name the conduction band. Where a strain splits either edge, dipoles and slopes take its mean, while the series takes the highest valence state and the lowest conduction one. Under biaxial strain the crystal is a film on the named plane with a free face, and under uniaxial stress a bar along the named direction with free sides, both by linear elasticity. The values hold only for the printed form and its copies under the host's symmetry. Any form on an unlike site or along an unlike bond wasn't strained, though it can lie close in energy and have slopes of the other sign.", "notes": ["At the charge +2: Another spin lay close in the search, so the spin is uncertain.", "By the search it can also take the charge -2 and +4, at which it wasn't strained.", "All the methods share a supercell and k-point that needn't have the host's symmetry. Where an unpaired electron has nearly equal orbitals to choose from, that can pick one or turn the dipole.", "In DD-r²SCAN the program doubted the state or energy of the charge +2 (replaced_spins)."], "host_crystal": {"space_group": "Pc", "a_b_c_Å": {"HSE06": [5.256, 5.046, 5.072], "DD-r²SCAN": [5.242, 5.034, 5.059], "r²SCAN": [5.265, 5.051, 5.078]}, "β_in_HSE06_degrees": 90.2, "volume_per_atom_Å3": {"HSE06": 11.21, "DD-r²SCAN": 11.13, "r²SCAN": 11.25}, "bulk_modulus_GPa": {"HSE06": 215, "DD-r²SCAN": 227, "r²SCAN": 214}, "elastic_constants_in_HSE06_GPa": {"C11": 370, "C12": 141, "C13": 105, "C22": 415, "C23": 132, "C25": 3, "C33": 406, "C35": 3, "C44": 95, "C46": -2, "C55": 88, "C66": 130}, "band_gap_eV": {"HSE06": 5.63, "DD-r²SCAN": 6.36, "r²SCAN": 4.47}, "gap_under_pressure_meV_per_GPa": {"HSE06": 10.9, "DD-r²SCAN": 13.5, "r²SCAN": 13.0}, "dipole_to_add_per_unit_charge_for_the_conduction_band_in_HSE06_eV": [-0.3, 3.6, 4.3, 0.0, 0.6, 0.0]}, "states": [{"charge": 3, "net_spin_μB": 1, "structure_in_HSE06": {"point_group_within_0.04_Å": "1", "in_words": "One N has 1 N at 1.16 Å and 1 Hf at 2.26 Å, and lies on a site of O, which in the perfect crystal has 3 neighbours at a mean 2.11 Å. One N lies between the sites, with 1 N at 1.16 Å, 1 Hf at 2.21 Å and 1 Zr at 2.25 Å. A site of O, which in the perfect crystal has 4 neighbours at a mean 2.19 Å, is empty, with 1 Zr at 2.25 Å, 1 Hf at 2.40 Å, 1 Zr at 2.51 Å and 1 Hf at 2.81 Å from its middle. The host's other largest moves are Hf by 0.73 Å, O by 0.36 Å and Zr by 0.32 Å. The largest moments, in μB, are 0.40 on N and 0.28 on N.", "nearest_atoms_Å": ["N 0.44 -1.11 0.26", "N -0.17 -0.16 0.01", "Hf -1.85 -0.32 1.45", "Zr -1.75 2.36 -1.55", "Hf 1.42 -2.98 1.07", "Zr 1.16 -0.10 -1.80", "Hf 1.37 2.34 1.13", "O -3.25 -1.56 2.59"]}, "Bader_charges_and_volumes_in_HSE06": "N -0.38 e and 10.5 Å³; N -0.38 e and 10.1 Å³; the perfect host's Hf +2.78 e and 9.7 Å³; the perfect host's O -1.38 e and 11.9 Å³; the perfect host's Zr +2.74 e and 9.8 Å³", "elastic_dipole_eV": {"HSE06": [20.9, 14.1, 14.5, 0.9, -0.6, -5.6], "DD-r²SCAN": [20.7, 13.5, 14.2, 1.0, -1.1, -5.4], "r²SCAN": [20.2, 13.4, 13.4, 1.1, -1.0, -4.9]}, "relaxation_volume_Å3": {"HSE06": 12.5, "DD-r²SCAN": 11.5, "r²SCAN": 11.8}, "relaxation_volume_with_the_Fermi_level_at_the_conduction_band_Å3": {"HSE06": 17.8, "DD-r²SCAN": 18.0, "r²SCAN": 18.1}, "slopes_of_the_formation_energy": {"meV_per_%_of_biaxial_strain": {"(0 0 1)": {"HSE06": -266, "DD-r²SCAN": -257, "r²SCAN": -255}}, "meV_per_%_of_strain_under_uniaxial_stress": {"[1 0 0]": {"HSE06": -145, "DD-r²SCAN": -142, "r²SCAN": -138}}}}, {"charge": 2, "net_spin_μB": 0, "structure_in_HSE06": {"point_group_within_0.1_Å": "1", "in_words": "One N has 1 N at 1.24 Å and 2 Hf at 2.14 to 2.24 Å, and lies 0.64 Å from a site of O, which in the perfect crystal has 3 neighbours at a mean 2.11 Å. One N lies between the sites, with 1 N at 1.24 Å, 1 Hf at 2.10 Å and 1 Zr at 2.23 Å. A site of O, which in the perfect crystal has 3 neighbours at a mean 2.11 Å, is empty, with 2 Hf at 2.32 to 2.34 Å and 1 Zr at 2.35 Å from its middle. The host's other largest moves are Hf by 0.36 Å.", "nearest_atoms_Å": ["N 1.08 0.20 0.23", "N -0.06 0.00 -0.21", "Hf -0.19 1.79 0.88", "Hf 2.59 -1.38 0.72", "Zr -0.36 -1.29 -2.00", "Hf -2.90 -1.29 0.78"]}, "Bader_charges_and_volumes_in_HSE06": "N -0.68 e and 11.2 Å³; N -0.62 e and 11.2 Å³", "elastic_dipole_eV": {"HSE06": [8.6, 10.1, 13.2, 1.7, -4.4, -1.2], "DD-r²SCAN": [8.2, 10.2, 12.5, 2.6, -4.3, -1.4], "r²SCAN": [8.5, 10.3, 12.7, 1.8, -4.3, -1.2]}, "relaxation_volume_Å3": {"HSE06": 8.0, "DD-r²SCAN": 7.3, "r²SCAN": 7.9}, "relaxation_volume_with_the_Fermi_level_at_the_conduction_band_Å3": {"HSE06": 11.5, "DD-r²SCAN": 11.6, "r²SCAN": 12.0}, "slopes_of_the_formation_energy": {"meV_per_%_of_biaxial_strain": {"(0 0 1)": {"HSE06": -111, "DD-r²SCAN": -109, "r²SCAN": -112}}, "meV_per_%_of_strain_under_uniaxial_stress": {"[1 0 0]": {"HSE06": -35, "DD-r²SCAN": -28, "r²SCAN": -31}}}}, {"charge": 1, "net_spin_μB": 1, "structure_in_HSE06": {"point_group_within_0.04_Å": "1", "in_words": "One N has 1 N at 1.35 Å and 2 Zr at 2.19 to 2.20 Å, and lies 0.48 Å from a site of O, which in the perfect crystal has 3 neighbours at a mean 2.10 Å. One N has 1 N at 1.35 Å, 1 Zr at 2.05 Å and 1 Hf at 2.16 Å, and lies 0.93 Å from a site of O, which in the perfect crystal has 3 neighbours at a mean 2.10 Å. The largest moments, in μB, are 0.47 on N and 0.27 on N.", "nearest_atoms_Å": ["N -0.65 -0.18 0.05", "N 0.65 0.15 -0.05", "Zr 0.72 -1.62 0.99", "Hf 0.93 1.37 -1.81", "Zr -1.96 1.38 0.85"]}, "Bader_charges_and_volumes_in_HSE06": "N -1.02 e and 11.7 Å³; N -0.84 e and 11.9 Å³", "elastic_dipole_eV": {"HSE06": [3.0, 9.7, 11.1, -2.7, 3.1, -1.3], "DD-r²SCAN": [2.9, 10.0, 11.5, -2.9, 3.1, -1.6], "r²SCAN": [3.0, 9.7, 11.1, -2.7, 3.1, -1.7]}, "relaxation_volume_Å3": {"HSE06": 5.7, "DD-r²SCAN": 5.6, "r²SCAN": 5.8}, "relaxation_volume_with_the_Fermi_level_at_the_conduction_band_Å3": {"HSE06": 7.4, "DD-r²SCAN": 7.8, "r²SCAN": 7.9}, "slopes_of_the_formation_energy": {"meV_per_%_of_biaxial_strain": {"(0 0 1)": {"HSE06": -62, "DD-r²SCAN": -60, "r²SCAN": -61}}, "meV_per_%_of_strain_under_uniaxial_stress": {"[1 0 0]": {"HSE06": 15, "DD-r²SCAN": 21, "r²SCAN": 18}}}}], "levels": [{"transition": "(+3/+2)", "notes": ["These charges' lowest forms are different centres, on unlike sites, along unlike axes or with their parts exchanged. So this level and its shifts hold only if the defect can move from one to the other."], "above_the_valence_band_eV": {"HSE06": 1.98, "DD-r²SCAN": 2.29, "r²SCAN": 1.25}, "growth_of_its_distance_from_the_valence_band_meV_per_GPa": {"HSE06": -28, "DD-r²SCAN": -27, "r²SCAN": -25}, "growth_of_its_distance_from_the_conduction_band_meV_per_GPa": {"HSE06": 39, "DD-r²SCAN": 40, "r²SCAN": 38}}, {"transition": "(+2/+1)", "notes": ["These charges' lowest forms are different centres, on unlike sites, along unlike axes or with their parts exchanged. So this level and its shifts hold only if the defect can move from one to the other."], "above_the_valence_band_eV": {"HSE06": 2.33, "DD-r²SCAN": 2.62, "r²SCAN": 1.55}, "growth_of_its_distance_from_the_valence_band_meV_per_GPa": {"HSE06": -14, "DD-r²SCAN": -11, "r²SCAN": -13}, "growth_of_its_distance_from_the_conduction_band_meV_per_GPa": {"HSE06": 25, "DD-r²SCAN": 24, "r²SCAN": 26}}], "agreement_of_the_methods": "Each of the defect's volumes and slopes has 3 methods. Of the 16 that aren't close to zero, they agree on every sign, and their range is a median 6% of the largest size. They agree on the order of the charges' volumes.", "series_in_HSE06": {"hydrostatic_pressure": {"volume_change_%": [-1.5, 0.0, 1.5], "pressure_GPa": [3.38, 0.0, -3.06], "band_gap_eV": [5.668, 5.627, 5.598], "charge_+3": {"change_in_formation_energy_meV": [240, 0, -261], "the_same_at_the_conduction_band_meV": [364, 0, -347], "mean_distance_from_N_to_its_1_nearest_N_Å": [1.159, 1.158, 1.158]}, "charge_+2": {"change_in_formation_energy_meV": [156, 0, -163], "the_same_at_the_conduction_band_meV": [239, 0, -220], "mean_distance_from_N_to_its_1_nearest_N_Å": [1.236, 1.236, 1.235]}, "charge_+1": {"change_in_formation_energy_meV": [112, 0, -115], "the_same_at_the_conduction_band_meV": [153, 0, -144], "mean_distance_from_N_to_its_1_nearest_N_Å": [1.353, 1.352, 1.352]}, "(+3/+2)_between_different_centres_above_the_valence_band_eV": [1.895, 1.979, 2.077], "(+2/+1)_between_different_centres_above_the_valence_band_eV": [2.282, 2.326, 2.374]}, "biaxial_strain_on_(0 0 1)": {"strain_%": [-2.0, -1.0, 0.0, 1.0, 2.0], "stress_GPa": [-10.21, -4.89, 0.0, 4.36, 8.01], "volume_change_per_unit_strain": 1.42, "band_gap_eV": [5.648, 5.638, 5.627, 5.625, 5.643], "rise_of_the_valence_top_beyond_its_mean_slope_meV": [0, -1, 0, -4, -19], "charge_+3": {"change_in_formation_energy_meV": [468, 247, 0, -285, -606], "the_same_at_the_conduction_band_meV": [532, 281, 0, -290, -557], "mean_distance_from_N_to_its_1_nearest_N_Å": [1.162, 1.161, 1.158, 1.157, 1.155]}, "charge_+2": {"change_in_formation_energy_meV": [226, 111, 0, -111, -230], "the_same_at_the_conduction_band_meV": [269, 134, 0, -114, -197], "mean_distance_from_N_to_its_1_nearest_N_Å": [1.235, 1.235, 1.236, 1.236, 1.236]}, "charge_+1": {"change_in_formation_energy_meV": [117, 59, 0, -63, -130], "the_same_at_the_conduction_band_meV": [138, 70, 0, -65, -114], "mean_distance_from_N_to_its_1_nearest_N_Å": [1.353, 1.353, 1.352, 1.352, 1.352]}, "(+3/+2)_between_different_centres_above_the_valence_band_eV": [1.737, 1.843, 1.979, 2.154, 2.356], "(+2/+1)_between_different_centres_above_the_valence_band_eV": [2.216, 2.274, 2.326, 2.374, 2.425]}, "uniaxial_stress_along_[1 0 0]": {"strain_%": [-1.0, 0.0, 1.0], "stress_GPa": [-3.24, 0.0, 2.98], "volume_change_per_unit_strain": 0.55, "band_gap_eV": [5.607, 5.627, 5.648], "charge_+3": {"change_in_formation_energy_meV": [143, 0, -146], "the_same_at_the_conduction_band_meV": [84, 0, -82], "mean_distance_from_N_to_its_1_nearest_N_Å": [1.159, 1.158, 1.158]}, "charge_+2": {"change_in_formation_energy_meV": [35, 0, -34], "the_same_at_the_conduction_band_meV": [-4, 0, 9], "mean_distance_from_N_to_its_1_nearest_N_Å": [1.236, 1.236, 1.235]}, "charge_+1": {"change_in_formation_energy_meV": [-17, 0, 15], "the_same_at_the_conduction_band_meV": [-37, 0, 36], "mean_distance_from_N_to_its_1_nearest_N_Å": [1.353, 1.352, 1.352]}, "(+3/+2)_between_different_centres_above_the_valence_band_eV": [1.872, 1.979, 2.091], "(+2/+1)_between_different_centres_above_the_valence_band_eV": [2.273, 2.326, 2.375]}}, "run_times": ["HSE06 relaxation and search for lower states of the perfect supercell, in the DFT code (144 atoms): 38 s on one H100.", "HSE06 relaxation and search for lower states, in the DFT code, 3 runs (144 atoms): 39 to 49 s each on one H100.", "HSE06 relaxations and searches for lower states under strain of the perfect supercell, in the DFT code, 2 runs (144 atoms): 71 to 140 s each on one H200.", "HSE06 relaxations and searches for lower states under strain of the perfect supercell, in the DFT code (144 atoms): 72 s on one H100.", "HSE06 relaxations and searches for lower states under strain, in the DFT code, 3 runs (144 atoms): 230 to 337 s each on one H100.", "DD-r²SCAN relaxation and search for lower states of the perfect supercell, in the DFT code (144 atoms): 51 s on one H100.", "DD-r²SCAN relaxation and search for lower states, in the DFT code, 3 runs (144 atoms): 49 to 231 s each on one H100.", "r²SCAN relaxation and search for lower states of the perfect supercell, in the DFT code (144 atoms): 185 s on 8 vCPUs (AMD EPYC).", "r²SCAN relaxation and search for lower states, in the DFT code, 3 runs (144 atoms): 385 to 1,347 s each on 8 vCPUs (AMD EPYC 9755)."]}